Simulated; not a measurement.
{"property": "segregation of a dopant, solute or vacancy to a planar fault", "host": "InAs", "host_structure": "zinc-blende", "fault": "intrinsic stacking fault on (1 1 1)", "guest": "Al on a site of In, neutral", "series": ["Guests on sites of In at the intrinsic stacking fault on (1 1 1) in zinc-blende InAs"], "definition": "A segregation energy is that of the cell with the guest at a site, less that with it at the reference, 13.7 Å from the fault's middle. A negative one means that the fault binds the guest. The record is for this charge alone, which needn't be the stable one.", "method": "r²SCAN in VASP 6.6.1, with plane waves and PAW, in a fixed periodic cell of 192 sites, in which the faults lie 28 Å apart and the guest 15.0 Å from its images. The learned potential PET-MAD, which knows no charge, relaxed 20 starts, with the guest or its neighbours pushed off each site. r²SCAN relaxed every atom, from each ideal site, shaken and without symmetry. It took the PAW files As, In and Al, and our own optimiser moved the atoms. Any Bader charges are critic2's, on VASP's grid, and any moments are within the PAW spheres. The plane waves had a cutoff of 350 eV, with Gaussian smearing of 0.01 eV, and energies are taken to zero width. The k-mesh was 2×2×1, shifted off Γ. Each final structure was run with and without spin, unless it had closed shells and a gap of over 0.4 eV, and the lower state kept. HSE06 and PBEsol repeated the main sites as single points on r²SCAN's structures, at 350 and 350 eV. The structures were scaled by 0.999 for PBEsol, which brings the pure host to that functional's own volume. HSE06 began from r²SCAN's spin, at the one k-point (¼, ¼, ¼) and with a coarser grid for the orbitals, and its energies add r²SCAN's change from those to its own mesh and grid. There is no spin–orbit coupling, and no vibration or temperature. Neighbours are listed out to 3.24 Å, or to 1.22 times the nearest one's distance if that is more. The clean fault's and the perfect crystal's values are from smaller cells, with their own meshes and cutoffs.", "known_errors": "No segregation energy has been checked against a measurement. Wider or longer cells moved ten guests' energies by 0.003 eV (3%) on average, and at most by 0.019. A search with about three times the starts, and harder shakes, changed one of 32 cases drawn at random by over 0.01 eV: an interstitial H, by 0.08. None of those guests had a lone pair. Any checks and tests that are quoted were made in another program, our DFT code, on like cells. On 33 cases in semiconductors, the two programs' segregation energies differed on average by 0.005 eV (2%) in r²SCAN and 0.004 (2%) in HSE06, and at most by 0.04 of 1.5 eV.", "segregation_energy_on_the_site_nearest_the_fault's_middle_eV": {"r2SCAN": 0.01, "HSE06": 0.008, "PBEsol": 0.005}, "agreement": "Every method is within 0.01 of zero.", "lowest_site_near_the_fault": {"height_ang": 3.99, "segregation_energy_eV": {"r2SCAN": -0.004, "HSE06": -0.005, "PBEsol": -0.007}}, "sites": [{"height_ang": 0.44, "segregation_energy_eV": {"r2SCAN": 0.01, "HSE06": 0.008, "PBEsol": 0.005}, "r2SCAN": {"without_the_guest": {"stacking": "hexagonal", "neighbours_ang": "3 As at 2.656, 1 As at 2.662"}, "neighbours_ang": "3 As at 2.494, 1 As at 2.502", "move_off_the_site_ang": 0.0, "bader_charge_e": 2.0, "gap_on_a_mesh_that_misses_the_band_edges_eV": 1.28}}, {"height_ang": -3.11, "segregation_energy_eV": {"r2SCAN": 0.013, "HSE06": 0.011, "PBEsol": 0.01}, "r2SCAN": {"without_the_guest": {"stacking": "hexagonal", "neighbours_ang": "3 As at 2.656, 1 As at 2.663"}, "neighbours_ang": "3 As at 2.496, 1 As at 2.503", "move_off_the_site_ang": 0.0, "bader_charge_e": 2.0, "gap_on_a_mesh_that_misses_the_band_edges_eV": 1.27}}, {"height_ang": 3.99, "segregation_energy_eV": {"r2SCAN": -0.004, "HSE06": -0.005, "PBEsol": -0.007}, "r2SCAN": {"without_the_guest": {"stacking": "cubic", "neighbours_ang": "4 As at 2.654"}, "neighbours_ang": "4 As at 2.494", "move_off_the_site_ang": 0.0, "bader_charge_e": 2.0, "gap_on_a_mesh_that_misses_the_band_edges_eV": 1.27}}, {"height_ang": 11.07, "segregation_energy_eV": {"r2SCAN": 0.0}, "r2SCAN": {"without_the_guest": {"stacking": "cubic", "neighbours_ang": "4 As at 2.654"}, "neighbours_ang": "4 As at 2.494", "move_off_the_site_ang": 0.0, "bader_charge_e": 2.0, "gap_on_a_mesh_that_misses_the_band_edges_eV": 1.26}}, {"height_ang": -13.73, "role": "the reference", "stands_at_eV": 0.0, "r2SCAN": {"without_the_guest": {"stacking": "cubic", "neighbours_ang": "4 As at 2.654"}, "neighbours_ang": "4 As at 2.494", "move_off_the_site_ang": 0.0, "bader_charge_e": 2.0, "gap_on_a_mesh_that_misses_the_band_edges_eV": 1.26}}], "change_in_the_fault's_energy_for_each_percent_of_those_sites_mJ_per_m2": {"about": "It's an estimate for dilute guests spread at random, with no segregation. One part sums the energies on the 3 atomic planes of In nearest the fault, and is uncertain by about 0.1, from the reference alone. The other is from the fault's own stress, as each per cent changes the lattice by −0.081%, taken as alike along all axes.", "r2SCAN": -0.1, "its_parts": {"from_the_sites": 0.2, "from_the_lattice": -0.3}}, "relaxation_volume_at_the_reference_from_the_cell's_pressure_r2SCAN_ang3": -14.0, "clean_fault_r2SCAN": {"energy_mJ_per_m2": 27.8, "expansion_along_the_normal_ang": 0.015, "volume_for_each_site_ang3": 28.82}, "perfect_crystal_r2SCAN": {"space_group": "F-43m (216)", "unstrained_cell_to_which_the_indices_refer": {"a_ang": 6.131, "b_ang": 6.131, "c_ang": 6.131, "alpha": 90.0, "beta": 90.0, "gamma": 90.0}, "bulk_modulus_at_fixed_shape_and_sites_GPa": 59, "unstrained_gap_on_its_own_denser_mesh_eV": 0.04}, "structures_r2SCAN": {"about": "The atoms are those nearest the guest, in Å from it, with z along the fault's normal.", "cell_ang": [[13.006, -7.509, 0.0], [0.0, 15.018, 0.0], [0.0, 0.0, 28.333]], "at_a_height_of_0.44_ang": ["Al 0.000 0.000 0.000", "As -2.036 -1.175 -0.832", "As 0.000 2.351 -0.832", "As 2.036 -1.175 -0.832", "As 0.001 0.000 2.502", "In 2.149 3.711 0.001", "In 4.289 0.006 0.002", "In -2.140 -3.718 0.001", "In -4.289 0.006 0.001", "In 2.141 -3.717 0.001", "In -2.149 3.713 0.001", "In -2.142 -1.237 3.507", "In 2.142 -1.237 -3.507", "In 0.000 2.473 -3.507", "In 0.003 2.474 3.507", "In 2.144 -1.235 3.507", "In -2.144 -1.238 -3.507", "As -0.001 -0.001 -4.457"], "at_the_reference": ["Al 0.000 0.000 0.000", "As -0.002 0.000 2.493", "As 2.037 1.178 -0.826", "As -0.002 -2.354 -0.826", "As -2.040 1.177 -0.826", "In 2.141 1.237 -3.495", "In -0.002 -2.474 -3.494", "In -2.145 1.238 -3.495", "In 2.141 -1.237 3.499", "In -0.002 2.475 3.499", "In -2.145 -1.237 3.499", "In 4.289 -0.001 0.001", "In 2.145 -3.715 0.001", "In 2.142 3.718 0.001", "In -2.149 -3.714 0.001", "In -4.292 -0.001 0.001", "In -2.146 3.717 0.001"]}, "run_times": ["r²SCAN relaxation of the perfect crystal, in VASP (2 atoms): 139 s on 16 vCPUs (AMD EPYC).", "r²SCAN relaxation of a fault, with single points of it and of the perfect crystal, in VASP (16 atoms): 176 s on 32 vCPUs (AMD EPYC).", "a search of a guest's sites and forms on the learned potential PET-MAD (192 atoms): 71 s on 16 vCPUs (Intel Xeon).", "r²SCAN runs of the wide cell without a guest, in VASP, 2 runs (192 atoms): 716 to 2,440 s each on 32 vCPUs (AMD EPYC).", "r²SCAN relaxation and single point of a guest at one site, in VASP, 5 runs (192 atoms): 1,773 to 3,256 s each on 32 vCPUs (AMD EPYC).", "HSE06 single points on r²SCAN's structures, in VASP, 4 runs (192 atoms): 3,007 to 4,408 s each on 32 vCPUs (AMD EPYC).", "PBEsol search for the perfect crystal's volume, in VASP (2 atoms): 15 s on 16 vCPUs (AMD EPYC).", "PBEsol single points on r²SCAN's structures, in VASP, 4 runs (192 atoms): 324 to 423 s each on 32 vCPUs (AMD EPYC, Intel Xeon)."]}